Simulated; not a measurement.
{"series": "added HCl, on hydroxylated bixbyite Y₂O₃(111), with 3.1 bridging OH per nm²", "what_changes": "the coverage", "about": "These values are gathered from the members' own records, and the series may have further members that aren't given here. A pair of members is compared in the methods that have both. The methods disagree on it if two put it in opposite orders, each by more than any stated margin, and it's otherwise too close to tell if one is within that margin. Signs are counted likewise. A percentage is null where the mean size is within the margin. Agreement between methods doesn't show that they're right.", "quantities": [{"quantity": "the mean energy of HCl(g) → HCl(surface, split or whole), in eV", "methods_and_checks": ["r²SCAN+rVV10, on the lowest structures that a search on learned potentials and DFT's relaxations found. A mean or a change counts from the starting surface. RPBE, rev-vdW-DF2 and HSE06 are single points on the r²SCAN+rVV10 structures and lattice, and of those only rev-vdW-DF2 has dispersion. The cell keeps the untreated lattice, so a modified layer can be strained. Energies have no zero-point, thermal or spin–orbit terms, and none is a barrier. These values haven't been checked against measurements."], "members": [{"member": "0.5 per nm², or 1 for each (1×1) cell of the unreconstructed face", "note": "The added atoms lie on the surface, and break none of its back bonds. Still whole: 0 of the 1 HCl.", "r²SCAN+rVV10": -2.96, "RPBE": -2.18, "rev-vdW-DF2": -2.66, "HSE06": -2.66}, {"member": "1.0 per nm², or 2 for each (1×1) cell of the unreconstructed face", "note": "Back bonds broken in the cell: 2 (1 of them to the starting surface's bridging OH, NHₓ or F). Added atoms that lie beneath a neighbour, other than H on N, O or a halogen: 0. Still whole: 0 of the 2 HCl. New bonds among the surface's own atoms: 2 Y–O.", "r²SCAN+rVV10": -2.77, "RPBE": -1.87, "rev-vdW-DF2": -2.46, "HSE06": -2.45}, {"member": "2.1 per nm², or 4 for each (1×1) cell of the unreconstructed face", "note": "Back bonds broken in the cell: 3. Added atoms that lie beneath a neighbour, other than H on N, O or a halogen: 0. Still whole: 0 of the 4 HCl. New bonds among the surface's own atoms: 6 Y–O.", "r²SCAN+rVV10": -2.63, "RPBE": -1.68, "rev-vdW-DF2": -2.31, "HSE06": -2.27}, {"member": "3.1 per nm², or 6 for each (1×1) cell of the unreconstructed face", "note": "Back bonds broken in the cell: 4. Added atoms that lie beneath a neighbour, other than H on N, O or a halogen: 0. Still whole: 0 of the 6 HCl. New bonds among the surface's own atoms: 7 Y–O.", "r²SCAN+rVV10": -2.47, "RPBE": -1.53, "rev-vdW-DF2": -2.16, "HSE06": -2.13}, {"member": "4.1 per nm², or 8 for each (1×1) cell of the unreconstructed face", "note": "Back bonds broken in the cell: 10 (3 of them to the starting surface's bridging OH, NHₓ or F). Added atoms that lie beneath a neighbour, other than H on N, O or a halogen: 0. Still whole: 0 of the 8 HCl. New bonds among the surface's own atoms: 7 Y–O. Formed, and still on the surface: 2 H₂O.", "r²SCAN+rVV10": -2.19, "RPBE": -1.36, "rev-vdW-DF2": -1.93, "HSE06": -1.88}], "agreement": {"margin": 0.03, "all methods": {"on_each_member's_sign": {"agree": 5, "disagree": 0}, "on_each_pair's_order": {"agree": 10, "disagree": 0}}, "RPBE against r²SCAN+rVV10": {"on_each_member's_sign": {"agree": 5, "disagree": 0}, "on_each_pair's_order": {"agree": 10, "disagree": 0}, "mean_difference": 0.88, "mean_absolute_difference_as_percent_of_the_mean_size": 33.8, "mean_absolute_difference_in_changes_between_members_as_percent_of_their_mean_size": 24.5}, "rev-vdW-DF2 against r²SCAN+rVV10": {"on_each_member's_sign": {"agree": 5, "disagree": 0}, "on_each_pair's_order": {"agree": 10, "disagree": 0}, "mean_difference": 0.3, "mean_absolute_difference_as_percent_of_the_mean_size": 11.5, "mean_absolute_difference_in_changes_between_members_as_percent_of_their_mean_size": 7.1}, "HSE06 against r²SCAN+rVV10": {"on_each_member's_sign": {"agree": 5, "disagree": 0}, "on_each_pair's_order": {"agree": 10, "disagree": 0}, "mean_difference": 0.326, "mean_absolute_difference_as_percent_of_the_mean_size": 12.5, "mean_absolute_difference_in_changes_between_members_as_percent_of_their_mean_size": 8.2}}}, {"quantity": "the rise of the vacuum level over the slab's inside, in eV", "methods_and_checks": [{"for": ["0.5 per nm², or 1 for each (1×1) cell of the unreconstructed face"], "about": "r²SCAN+rVV10, on the lowest structures that a search on learned potentials and DFT's relaxations found. A mean or a change counts from the starting surface. RPBE, rev-vdW-DF2 and HSE06 are single points on the r²SCAN+rVV10 structures and lattice, and of those only rev-vdW-DF2 has dispersion. The cell keeps the untreated lattice, so a modified layer can be strained. Energies have no zero-point, thermal or spin–orbit terms, and none is a barrier. These values haven't been checked against measurements."}, {"for": ["1.0 per nm², or 2 for each (1×1) cell of the unreconstructed face", "2.1 per nm², or 4 for each (1×1) cell of the unreconstructed face", "3.1 per nm², or 6 for each (1×1) cell of the unreconstructed face", "4.1 per nm², or 8 for each (1×1) cell of the unreconstructed face"], "about": "r²SCAN+rVV10, on the lowest structures that a search on learned potentials and DFT's relaxations found. A mean or a change counts from the starting surface. RPBE, rev-vdW-DF2 and HSE06 are single points on the r²SCAN+rVV10 structures and lattice, and of those only rev-vdW-DF2 has dispersion. The cell keeps the untreated lattice, so a modified layer can be strained. Energies have no zero-point, thermal or spin–orbit terms, and none is a barrier. These values haven't been checked against measurements. A rebuilt layer's shift of levels depends on the structure that its search ended in, which all the methods share. In 76 such layers a second search moved it by a mean 22% (0.24 eV) in r²SCAN+rVV10, and by up to 2 eV, with a change of sign. It moved 78 plain overlayers' shifts by a mean 4%, and seven of those by 0.05 to 0.5 eV."}], "members": [{"member": "0.5 per nm², or 1 for each (1×1) cell of the unreconstructed face", "r²SCAN+rVV10": 0.3, "RPBE": 0.3, "rev-vdW-DF2": 0.28, "HSE06": 0.31}, {"member": "1.0 per nm², or 2 for each (1×1) cell of the unreconstructed face", "r²SCAN+rVV10": 0.3, "RPBE": 0.31, "rev-vdW-DF2": 0.28, "HSE06": 0.31}, {"member": "2.1 per nm², or 4 for each (1×1) cell of the unreconstructed face", "r²SCAN+rVV10": 0.26, "RPBE": 0.29, "rev-vdW-DF2": 0.24, "HSE06": 0.26}, {"member": "3.1 per nm², or 6 for each (1×1) cell of the unreconstructed face", "r²SCAN+rVV10": 0.91, "RPBE": 0.94, "rev-vdW-DF2": 0.85, "HSE06": 0.92}, {"member": "4.1 per nm², or 8 for each (1×1) cell of the unreconstructed face", "r²SCAN+rVV10": 1.01, "RPBE": 1.04, "rev-vdW-DF2": 0.95, "HSE06": 1.03}], "agreement": {"margin": 0.03, "all methods": {"on_each_member's_sign": {"agree": 5, "disagree": 0}, "on_each_pair's_order": {"agree": 7, "disagree": 0, "too_close_to_tell": 3}}, "RPBE against r²SCAN+rVV10": {"on_each_member's_sign": {"agree": 5, "disagree": 0}, "on_each_pair's_order": {"agree": 7, "disagree": 0, "too_close_to_tell": 3}, "mean_difference": 0.02, "mean_absolute_difference_as_percent_of_the_mean_size": 3.6, "mean_absolute_difference_in_changes_between_members_as_percent_of_their_mean_size": 3.8}, "rev-vdW-DF2 against r²SCAN+rVV10": {"on_each_member's_sign": {"agree": 5, "disagree": 0}, "on_each_pair's_order": {"agree": 9, "disagree": 0, "too_close_to_tell": 1}, "mean_difference": -0.036, "mean_absolute_difference_as_percent_of_the_mean_size": 6.5, "mean_absolute_difference_in_changes_between_members_as_percent_of_their_mean_size": 5.7}, "HSE06 against r²SCAN+rVV10": {"on_each_member's_sign": {"agree": 5, "disagree": 0}, "on_each_pair's_order": {"agree": 9, "disagree": 0, "too_close_to_tell": 1}, "mean_difference": 0.01, "mean_absolute_difference_as_percent_of_the_mean_size": 1.8, "mean_absolute_difference_in_changes_between_members_as_percent_of_their_mean_size": 1.9}}}, {"quantity": "the energy to take off H₂O(g), in eV", "methods_and_checks": ["r²SCAN+rVV10. Each value is one local removal from the lowest structure that a search found, with ligands from within 5 Å. What stays behind was only relaxed, so a value is an upper bound, and can jump by several eV between members with the atom that was within reach and how well its hole heals. All the methods share those structures, so their agreement doesn't make such a jump a trend in etching. None has been checked against a measurement. RPBE, rev-vdW-DF2 and HSE06 are single points on the r²SCAN+rVV10 structures and lattice, and of those only rev-vdW-DF2 has dispersion. The cell keeps the untreated lattice, so a modified layer can be strained. Energies have no zero-point, thermal or spin–orbit terms, and none is a barrier."], "members": [{"member": "0.5 per nm², or 1 for each (1×1) cell of the unreconstructed face", "note": "Bonds cut: 3 Y–O and 1 O–H. It had 1 of its 2 ligands, and took 1 from other atoms. With the rest in its lowest known form it would be 1.86 eV in r²SCAN+rVV10.", "r²SCAN+rVV10": 2.2, "RPBE": 1.61, "rev-vdW-DF2": 2.0, "HSE06": 1.89}, {"member": "1.0 per nm², or 2 for each (1×1) cell of the unreconstructed face", "note": "Bonds cut: 2 Y–O and 1 O–H. It had 1 of its 2 ligands, and took 1 from other atoms.", "r²SCAN+rVV10": 2.02, "RPBE": 1.44, "rev-vdW-DF2": 1.83, "HSE06": 1.73}, {"member": "2.1 per nm², or 4 for each (1×1) cell of the unreconstructed face", "note": "Bonds cut: 3 Y–O and 1 O–H. It had 1 of its 2 ligands, and took 1 from other atoms.", "r²SCAN+rVV10": 2.17, "RPBE": 1.54, "rev-vdW-DF2": 1.96, "HSE06": 1.86}, {"member": "3.1 per nm², or 6 for each (1×1) cell of the unreconstructed face", "note": "Bonds cut: 3 Y–O and 1 O–H. It had 1 of its 2 ligands, and took 1 from other atoms.", "r²SCAN+rVV10": 0.97, "RPBE": 0.42, "rev-vdW-DF2": 0.81, "HSE06": 0.8}, {"member": "4.1 per nm², or 8 for each (1×1) cell of the unreconstructed face", "note": "Bonds cut: none. It had 2 of its 2 ligands already.", "r²SCAN+rVV10": 0.63, "RPBE": 0.34, "rev-vdW-DF2": 0.59, "HSE06": 0.48}], "agreement": {"margin": 0.03, "all methods": {"on_each_member's_sign": {"agree": 5, "disagree": 0}, "on_each_pair's_order": {"agree": 9, "disagree": 0, "too_close_to_tell": 1}}, "RPBE against r²SCAN+rVV10": {"on_each_member's_sign": {"agree": 5, "disagree": 0}, "on_each_pair's_order": {"agree": 9, "disagree": 0, "too_close_to_tell": 1}, "mean_difference": -0.528, "mean_absolute_difference_as_percent_of_the_mean_size": 33.0, "mean_absolute_difference_in_changes_between_members_as_percent_of_their_mean_size": 16.6}, "rev-vdW-DF2 against r²SCAN+rVV10": {"on_each_member's_sign": {"agree": 5, "disagree": 0}, "on_each_pair's_order": {"agree": 9, "disagree": 0, "too_close_to_tell": 1}, "mean_difference": -0.16, "mean_absolute_difference_as_percent_of_the_mean_size": 10.0, "mean_absolute_difference_in_changes_between_members_as_percent_of_their_mean_size": 8.8}, "HSE06 against r²SCAN+rVV10": {"on_each_member's_sign": {"agree": 5, "disagree": 0}, "on_each_pair's_order": {"agree": 9, "disagree": 0, "too_close_to_tell": 1}, "mean_difference": -0.246, "mean_absolute_difference_as_percent_of_the_mean_size": 15.4, "mean_absolute_difference_in_changes_between_members_as_percent_of_their_mean_size": 10.6}}}, {"quantity": "the energy to take off YCl₃(g), in eV", "methods_and_checks": ["r²SCAN+rVV10. Each value is one local removal from the lowest structure that a search found, with ligands from within 5 Å. What stays behind was only relaxed, so a value is an upper bound, and can jump by several eV between members with the atom that was within reach and how well its hole heals. All the methods share those structures, so their agreement doesn't make such a jump a trend in etching. None has been checked against a measurement. RPBE, rev-vdW-DF2 and HSE06 are single points on the r²SCAN+rVV10 structures and lattice, and of those only rev-vdW-DF2 has dispersion. The cell keeps the untreated lattice, so a modified layer can be strained. Energies have no zero-point, thermal or spin–orbit terms, and none is a barrier."], "members": [{"member": "2.1 per nm², or 4 for each (1×1) cell of the unreconstructed face", "note": "Bonds cut: 6 Y–O and 8 Y–Cl. It had 1 of its 3 ligands, and took 2 from other atoms.", "r²SCAN+rVV10": 8.88, "RPBE": 5.58, "rev-vdW-DF2": 8.05, "HSE06": 7.34}, {"member": "3.1 per nm², or 6 for each (1×1) cell of the unreconstructed face", "note": "Bonds cut: 5 Y–O and 7 Y–Cl. It had 2 of its 3 ligands, and took 1 from other atoms.", "r²SCAN+rVV10": 8.36, "RPBE": 5.09, "rev-vdW-DF2": 7.53, "HSE06": 6.88}, {"member": "4.1 per nm², or 8 for each (1×1) cell of the unreconstructed face", "note": "Bonds cut: 6 Y–O and 7 Y–Cl. It had none of its 3 ligands, and took 3 from other atoms.", "r²SCAN+rVV10": 7.3, "RPBE": 4.45, "rev-vdW-DF2": 6.64, "HSE06": 6.01}], "agreement": {"margin": 0.03, "all methods": {"on_each_member's_sign": {"agree": 3, "disagree": 0}, "on_each_pair's_order": {"agree": 3, "disagree": 0}}, "RPBE against r²SCAN+rVV10": {"on_each_member's_sign": {"agree": 3, "disagree": 0}, "on_each_pair's_order": {"agree": 3, "disagree": 0}, "mean_difference": -3.14, "mean_absolute_difference_as_percent_of_the_mean_size": 38.4, "mean_absolute_difference_in_changes_between_members_as_percent_of_their_mean_size": 28.5}, "rev-vdW-DF2 against r²SCAN+rVV10": {"on_each_member's_sign": {"agree": 3, "disagree": 0}, "on_each_pair's_order": {"agree": 3, "disagree": 0}, "mean_difference": -0.773, "mean_absolute_difference_as_percent_of_the_mean_size": 9.5, "mean_absolute_difference_in_changes_between_members_as_percent_of_their_mean_size": 10.8}, "HSE06 against r²SCAN+rVV10": {"on_each_member's_sign": {"agree": 3, "disagree": 0}, "on_each_pair's_order": {"agree": 3, "disagree": 0}, "mean_difference": -1.44, "mean_absolute_difference_as_percent_of_the_mean_size": 17.6, "mean_absolute_difference_in_changes_between_members_as_percent_of_their_mean_size": 15.8}}}]}